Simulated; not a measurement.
{"formula": "AcSbO4", "space_group": "P2_1/c", "property": "orbital make-up of the electronic states", "method": {"name": "r²SCAN, with Löwdin's projections of the states", "program": "our DFT code", "known_error": "In our tests on 61 crystals, our DFT code and VASP agreed within 0.05 eV on a centre and 1 point on a share nine times in ten, but another choice of orbitals often changes a share by 10 to 60% of itself, and typically moves a centre by 0.1 eV, or by 0.3 for an early metal's d and 0.7 for a metal's p."}, "notes": ["Our DFT code projects the states on free atoms' orbitals, made orthogonal by Löwdin's method, and our own script averages over energy, so counts and shares are approximate.", "A shell's centre is the mean energy of the middle 80% of its filled states, over all its element's atoms, and its marks are the means around their 10% and 90% points. Its count includes its share of the bonds, so a formally empty shell has one too.", "What a shell has below the lowest energy that is counted, as in the 2s bands of N, O and F, is left out, so its count can be short.", "Energies are from the valence-band top, and states are counted down to −12 eV, or −17 for Sb 5s. A shell may have gaps between its marks, so its centre is a mean and needn't be a level. Weight in a distant band can pull a mark far out, and the centre too.", "The shares of the highest filled and the lowest empty state are means over any states that are degenerate with them. Those within 0.3 eV can differ, since a flatter band nearby can outweigh that state.", "The d shell of Ac is wide enough to take in part of the neighbours' states, so its weight in the filled states can be too high.", "The f shell of Ac is empty in the free atom, so its count is mixed in from other states, and its weight in the filled states depends much on the projection.", "These states are calculated without spin–orbit coupling, which would split Sb 5p.", "The remaining notes are on the crystal's structure and ground state.", "The gap in r²SCAN is typically 20 to 30% too narrow, by our tests."], "caution": "Some of these results are doubtful; see the notes after them.", "structure": {"cell": {"a": 5.59, "b": 5.104, "c": 13.896, "beta": 109.29}, "sites": [["Ac", "4e", 0.1526, 0.1872, 0.1615], ["Sb", "4e", 0.4152, 0.2485, 0.4317], ["O", "4e", 0.0849, 0.1343, 0.3396], ["O", "4e", 0.2644, 0.5619, 0.478], ["O", "4e", 0.3765, 0.0721, 0.5574], ["O", "4e", 0.4812, 0.1086, 0.8144]], "relaxed_in": "r²SCAN", "starting_structure": "a guess, made by putting other elements into another crystal's structure, and relaxing or resizing it with learned potentials"}, "values": {"filled_shells": {"Ac 6d": {"electrons_per_atom": 1.0, "centre_eV": -2.24, "lower_mark_eV": -4.8, "upper_mark_eV": -0.8}, "Ac 5f": {"electrons_per_atom": 0.4, "centre_eV": -1.8, "lower_mark_eV": -5.3, "upper_mark_eV": -0.5}, "Sb 5s": {"electrons_per_atom": 0.7, "centre_eV": -7.54, "lower_mark_eV": -9.0, "upper_mark_eV": -6.3}, "Sb 5p": {"electrons_per_atom": 1.1, "centre_eV": -4.26, "lower_mark_eV": -5.2, "upper_mark_eV": -2.7}, "O 2p": {"electrons_per_atom": 4.9, "centre_eV": -1.95, "lower_mark_eV": -5.1, "upper_mark_eV": -0.6}}, "shares_within_0.3_eV_of_the_valence_band_top_percent": {"O 2p": 91, "Ac 5f": 3, "Ac 6d": 1, "the rest": 5}, "shares_within_0.3_eV_of_the_conduction_band_bottom_percent": {"Sb 5s": 24, "O 2p": 21, "Ac 5f": 2, "Ac 6d": 1, "the rest": 52}, "shares_of_the_highest_filled_state_percent": {"O 2p": 90, "Ac 5f": 3, "Ac 6d": 1, "the rest": 6}, "shares_of_the_lowest_empty_state_percent": {"Sb 5s": 23, "O 2p": 18, "Ac 5f": 2, "Ac 6d": 1, "the rest": 57}}, "ground_state": {"method": "r²SCAN", "program": "our DFT code", "energy_above_hull_meV_per_atom": 0, "magnetic_order": "none"}, "notes_on_the_results": {"notes": ["The rest of the states lies in shells that aren't named, such as most elements' outer s, or in no orbital, as between the atoms. At the conduction-band bottom it is so large that the named shells are a poor description. Most metals' empty p shells aren't projected on, so their neighbours' counts and shares take in part of that weight.", "The remaining notes are on the crystal's structure and ground state.", "Learned potentials relaxed some other structures of this formula and put them higher, and DFT didn't calculate them, so one may still be lower."]}, "run_times": {"this_property": ["Our DFT code, r²SCAN single point with density of states (24 atoms, 75 k-points, 550-point k-mesh for the density of states): 2.2 min on 16 vCPUs (Intel Xeon)."]}}